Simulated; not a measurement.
{"formula": "MgCu2As2", "space_group": "I4/mmm", "property": "Bader charges", "method": {"name": "r²SCAN, with Bader's analysis of the density", "program": "our DFT code", "known_error": "In our tests on over 100 crystals, our DFT code's and VASP's mean charges of an element differed by 0.01 e in the median, and by about 0.3 e at most, in perchlorates, where our DFT code's match a calculation with all the electrons."}, "notes": ["A Bader charge is not an oxidation state: in a salt it's usually smaller, and in an alloy it also counts how the atoms share the space.", "Our own script averages the atoms' charges, and gives any maximum of the density on a bond between two like atoms of a non-metal or metalloid to those atoms.", "Electrons between the atoms, as in an electride, count as an atom's unless the density has a maximum there."], "structure": {"cell": {"a": 3.791, "c": 11.723}, "sites": [["Mg", "2a", 0, 0, 0], ["Cu", "4d", 0, 0.5, 0.25], ["As", "4e", 0, 0, 0.3833]], "relaxed_in": "r²SCAN", "starting_structure": "a guess, made by putting other elements into another crystal's structure, and relaxing or resizing it with learned potentials"}, "values": {"mean_charges_e": {"Mg": 1.66, "Cu": 0.16, "As": -0.99}, "mean_basin_volumes_Å3": {"Mg": 7.0, "Cu": 13.1, "As": 25.5}}, "ground_state": {"method": "r²SCAN", "program": "our DFT code", "energy_above_hull_meV_per_atom": 198, "magnetic_order": "none"}, "run_times": {"this_property": ["Our DFT code, r²SCAN single point with Bader charges (5 atoms, 972 k-points): 22 s on 4 vCPUs (Intel Xeon)."]}}